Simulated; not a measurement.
{"title": "Diffusion of S through Ta₂N, as an interstitial", "series": ["Light impurities in Ta₂N, between the sites", "S in conducting nitrides, between the sites"], "method": "Plane-wave PAW DFT in VASP 6.6.1, in a neutral periodic cell of the ideal crystal, of fixed size, with no spin–orbit coupling. The supercells have no spin, though PBEsol tested the guest's main structures for a moment. The learned potentials PET-OMat-S 1.0 and PET-MAD-S 1.6 proposed structures and shaped the optimiser's steps, and give none of the values. r²SCAN relaxed them with quicker settings: a coarse 2×2×2 k-mesh, a smearing of 0.2 eV, a cutoff of 400 eV, and softer PAW datasets, some with fewer semicore shells. Those also gave the guest's force constants, by central differences with the host held still. Its final energies are single points at 500 eV, with the recommended or harder datasets, on a 5×5×5 mesh in the coarse mesh's density (Harris's energy), extrapolated from a smearing of 0.1 eV to none. For those each structure was given any symmetry that it had within 0.1 Å, and stretched to those datasets' lattice, which was relaxed at 800 eV. r²SCAN+rVV10, PBEsol and RPBE gave single points at those structures on the coarse mesh, stretched to each one's own lattice (for r²SCAN+rVV10 only to first order, by the pressure), and take r²SCAN's correction for the mesh and its force constants. Each relaxed its own gases and elements.", "search": "Between them the potentials found 57 forms and tried 163 paths. r²SCAN's runs on those that could matter numbered 53 for single points, 3 for relaxations and 3 for searches for saddles. Each new saddle that converged was followed down to its ends. Twenty random cases were searched again, harder and from another seed but with the same potentials. They gave no path that was over 0.02 eV (1%) lower. The guest may push out a host atom that stays near, but the crystal has no other defect. In a real film, grain boundaries are often much faster than the lattice.", "definitions": "A migration barrier is the highest saddle of the lowest path found on which the guest can travel without end in those directions, over its lowest form. Directions are on the conventional cell's three axes. The diffusivity is a lone interstitial's, from harmonic transition-state theory for each hop found, summed over the crystal's network of them. It counts only the guest's own vibrations, and leaves out the host's, tunnelling, recrossing, expansion, melting and changes of phase. The theory fails where a barrier is under a few kT, and an error of 0.1 eV is 0.75 decades at 400 °C. The activation energy and D₀ are those of the tangent to ln D against 1/kT. The permeability is the interstitials' steady flux times a film's thickness, with 1 bar of each named gas on one side and no guest on the other. It assumes a dilute solution, surfaces in equilibrium with the gases, and that no compound of the guest forms, so under a reactive gas it's only a coefficient, to be scaled down to the guest's real activity. A relaxation volume is the defect's swelling of the crystal at a fixed shape: the rise in the cell's pressure times its volume, over the bulk modulus for an even scaling of the perfect crystal. A free crystal's can differ much where the crystal is anisotropic or its atoms shift under pressure, and a small one even in sign. The strain energy is roughly what the even swelling would release, and hasn't been taken off.", "known_errors": "We found no sound measurement for this sort of guest and host, so these values are unchecked. In tests, a still finer mesh moved barriers by up to 0.04 eV (3%) in eight cases, harder datasets at 600 eV by up to 0.01 eV (1%) in six, and a self-consistent density by as much in five. The fine mesh's own correction can be 0.2 eV (about 10%), so the path that the coarse one chose may not be quite the lowest. The cell's size wasn't tested. Relaxation volumes come from the coarse mesh, and were up to 12% off for five interstitials, and probably about 20% for copper's vacancy, though one doubtful test gave 50%. A hop that seemed to lie well under the highest had only one single point, which can miss its top.", "doubts": ["Some of these results are doubtful; see the notes after them."], "host": {"name": "Ta₂N", "structure": "ε-Fe₂N type, a hexagonal metal with half its octahedral holes filled", "space_group": "P-31m (162)", "r²SCAN lattice constants, Å": [5.297, 5.297, 4.936], "r²SCAN bulk modulus, under a uniform stretch with no relaxation, GPa": 302, "supercell": "108 sites, about 12 Å or more from their images", "formation energy, eV per atom": {"r²SCAN": -1.01, "r²SCAN+rVV10": -1.06, "PBEsol": -1.05, "RPBE": -0.78}, "r²SCAN mean Bader charges, e": {"Ta": 0.9, "N": -1.81}}, "traps": "In r²SCAN, the N vacancy binds this guest by 2.66 eV. In r²SCAN, the Ta vacancy binds this guest by 2.93 eV. That vacancy isn't a plain one: with the guest a host atom leaves its site. With vacancies in equilibrium, r²SCAN has at most about 10^-4 of the guests as interstitials at 400 °C. So a measured diffusivity would be that much lower, unless the guest moves faster with vacancies, which wasn't calculated. Such traps lower the effective diffusivity, but not the steady permeation by interstitials.", "values": {"migration barrier within the (0 0 1) plane, eV": {"static": {"r²SCAN": 1.73, "r²SCAN+rVV10": 1.73, "PBEsol": 1.92, "RPBE": 1.72}, "with zero-point energies": {"r²SCAN": 1.7, "r²SCAN+rVV10": 1.69, "PBEsol": 1.89, "RPBE": 1.69}}, "migration barrier in all three dimensions, eV": {"static": {"r²SCAN": 3.11, "r²SCAN+rVV10": 3.17, "PBEsol": 3.23, "RPBE": 2.85}, "with zero-point energies": {"r²SCAN": 3.09, "r²SCAN+rVV10": 3.15, "PBEsol": 3.21, "RPBE": 2.84}}, "agreement": "r²SCAN, r²SCAN+rVV10, PBEsol and RPBE put the lowest static barrier from 1.72 to 1.92 eV, a spread of 12% of r²SCAN's value.", "diffusivity in the fastest direction": {"direction, in r²SCAN at 400 °C": "within the (0 0 1) plane", "log₁₀ D, with D in m²/s": {"100 °C": {"r²SCAN": -29.5, "r²SCAN+rVV10": -29.4, "PBEsol": -32.1, "RPBE": -29.3}, "400 °C": {"r²SCAN": -19.1, "r²SCAN+rVV10": -19.1, "PBEsol": -20.7, "RPBE": -19.1}, "800 °C": {"r²SCAN": -14.4, "r²SCAN+rVV10": -14.4, "PBEsol": -15.3, "RPBE": -14.4}}, "activation energy at 400 °C, eV": {"r²SCAN": 1.71, "r²SCAN+rVV10": 1.71, "PBEsol": 1.91, "RPBE": 1.7}, "log₁₀ D₀ at 400 °C, with D₀ in m²/s": {"r²SCAN": -6.4, "r²SCAN+rVV10": -6.4, "PBEsol": -6.4, "RPBE": -6.4}}, "diffusivity in the slowest direction": {"direction, in r²SCAN at 400 °C": "along [0 0 1]", "log₁₀ D, with D in m²/s": {"100 °C": {"r²SCAN": -48.0, "r²SCAN+rVV10": -48.8, "PBEsol": -49.7, "RPBE": -44.5}, "400 °C": {"r²SCAN": -29.4, "r²SCAN+rVV10": -29.8, "PBEsol": -30.3, "RPBE": -27.5}, "800 °C": {"r²SCAN": -20.8, "r²SCAN+rVV10": -21.1, "PBEsol": -21.4, "RPBE": -19.6}}, "activation energy at 400 °C, eV": {"r²SCAN": 3.08, "r²SCAN+rVV10": 3.14, "PBEsol": 3.21, "RPBE": 2.82}, "log₁₀ D₀ at 400 °C, with D₀ in m²/s": {"r²SCAN": -6.3, "r²SCAN+rVV10": -6.3, "PBEsol": -6.3, "RPBE": -6.3}}, "log₁₀ of the permeability in the fastest direction, in atoms m⁻¹ s⁻¹": {"under S₂": {"100 °C": {"r²SCAN": -35.9, "r²SCAN+rVV10": -33.4, "PBEsol": -32.8, "RPBE": -39.8}, "400 °C": {"r²SCAN": -12.3, "r²SCAN+rVV10": -10.9, "PBEsol": -10.6, "RPBE": -14.5}, "800 °C": {"r²SCAN": -1.3, "r²SCAN+rVV10": -0.4, "PBEsol": -0.2, "RPBE": -2.7}}, "under H₂S and H₂": {"100 °C": {"r²SCAN": -43.8, "r²SCAN+rVV10": -41.3, "PBEsol": -42.8, "RPBE": -47.1}, "400 °C": {"r²SCAN": -15.7, "r²SCAN+rVV10": -14.2, "PBEsol": -15.1, "RPBE": -17.5}, "800 °C": {"r²SCAN": -2.5, "r²SCAN+rVV10": -1.6, "PBEsol": -2.1, "RPBE": -3.6}}}}, "the lowest form, in r²SCAN": {"form": "The guest is on a site of N, 0.19 Å from its centre. An atom of N (2.7 Å from the guest) lies off the sites, or shares one.", "guest's nearest atoms' distances, Å": {"Ta": [2.3, 2.3, 2.3, 2.35, 2.35, 2.35], "N": [2.68]}, "guest's Bader charge, e": -1.55, "guest's Bader volume, Å³": 14.8, "quanta of the guest's vibrations, meV": [55, 55, 58], "relaxation volume, Å³": 14.1, "strain energy of the fixed cell, eV": 0.13, "atoms around the guest (x y z from it, Å)": "Ta 1.94 -0.11 -1.23; Ta -0.88 1.73 -1.23; Ta -1.06 -1.63 -1.23; Ta 0.86 1.63 1.47; Ta 0.98 -1.56 1.47; Ta -1.84 -0.07 1.47; N 0.00 0.00 2.68; N -2.68 -1.53 0.17; N 2.67 -1.56 0.17; N 0.02 3.09 0.17"}, "the highest saddle for travel within the (0 0 1) plane, in r²SCAN": {"on a hop in which": "the guest moves 3.05 Å", "form": "The guest lies 1.5 Å from the nearest site, which is one of Ta. Sites with no atom of their own within 0.7 Å: Ta (1.5 Å from the guest), Ta (1.5 Å from the guest). An atom of Ta (2.2 Å from the guest) lies off the sites, or shares one. An atom of Ta (2.2 Å from the guest) lies off the sites, or shares one.", "guest's nearest atoms' distances, Å": {"Ta": [2.21, 2.21, 2.62, 2.62, 2.62, 2.62], "N": [2.75, 2.75]}, "guest's Bader charge, e": -1.24, "guest's Bader volume, Å³": 15.2, "quanta of the guest's vibrations across the path, meV": [23, 79], "relaxation volume, Å³": 14.6, "strain energy of the fixed cell, eV": 0.14, "atoms around the guest (x y z from it, Å)": "Ta 0.72 -1.26 1.66; Ta -0.72 1.26 -1.66; Ta 0.43 2.29 1.20; Ta 2.20 -0.77 -1.20; Ta -2.20 0.77 1.20; Ta -0.43 -2.29 -1.20; N 1.38 -2.38 -0.02; N -1.38 2.38 0.02; N -1.34 -0.73 -2.50; N 1.34 0.73 2.50; N -1.30 -0.79 2.50; N 1.30 0.79 -2.50; Ta -3.09 -0.77 -1.26; Ta 3.09 0.77 1.26; Ta 2.21 2.29 -1.26; Ta -2.21 -2.29 1.26"}, "the highest saddle for travel in all three dimensions, in r²SCAN": {"on a hop in which": "an atom of N moves 2.68 Å", "form": "The guest is on a site of N, 0.17 Å from its centre. An atom of N (2.3 Å from the guest) lies off the sites, or shares one.", "guest's nearest atoms' distances, Å": {"Ta": [2.28, 2.29, 2.3, 2.34, 2.44, 2.53], "N": [2.3]}, "guest's Bader charge, e": -1.43, "guest's Bader volume, Å³": 15.0, "quanta of the guest's vibrations, meV": [46, 54, 57], "relaxation volume, Å³": 19.5, "strain energy of the fixed cell, eV": 0.25, "atoms around the guest (x y z from it, Å)": "Ta 0.73 -1.72 1.30; Ta 0.91 1.63 1.33; N -2.17 -0.50 -0.58; Ta 1.79 0.09 -1.44; Ta -1.20 1.53 -1.30; Ta -2.04 0.19 1.33; Ta -0.97 -1.81 -1.48; N 2.54 1.54 -0.05; N -0.14 -3.11 -0.05; N -2.88 1.70 0.02"}, "path": {"about": "These hops can be repeated without end, with any steps between forms that differ by under 0.35 Å, which are taken to have no barrier and aren't listed. Energies here are r²SCAN's with the quicker settings, which can be 0.1 eV or more off, over form A, which is the lowest. A form with no energy wasn't fully relaxed in DFT, and its shape may be a learned potential's. A is in none of these hops, so the barrier includes their forms' height over it, and reaching them from A may cost more.", "forms": {"A": {"energy, eV": 0.0, "form": "The guest is on a site of N, 0.19 Å from its centre. An atom of N (2.7 Å from the guest) lies off the sites, or shares one.", "guest's nearest atoms' distances, Å": {"Ta": [2.3, 2.3, 2.3, 2.35, 2.35, 2.35], "N": [2.68]}}, "B": {"energy, eV": null, "form": "The guest lies 2.14 Å from the nearest site, which is one of Ta.", "guest's nearest atoms' distances, Å": {"Ta": [2.33, 2.33, 2.33, 2.33, 2.33, 2.33], "N": [2.63, 2.63]}}}, "hops": [{"from": "B", "to": "B", "in which": "the guest moves 3.05 Å", "top, eV": 1.68}]}, "notes_on_the_results": {"doubts": ["This crystal has empty places, and in the lowest interstitial at least one of its atoms has left its own site, which may take a high barrier. The values assume that such an atom stays near, though it may go off altogether and leave the guest with a vacancy. By the quicker settings, the guest in the undisturbed crystal lies about 0.4 eV higher, and would have a higher solution energy, a stronger binding to vacancies and perhaps a lower barrier, by up to that much.", "At a limiting saddle it's mostly the host's atoms that move, so its prefactor assumes a quantum of 20 meV for them."]}, "run_times": ["a perfect crystal, relaxed in r²SCAN in VASP, 3 runs (1 to 9 atoms): 60 to 1,404 s each on 32 vCPUs (AMD EPYC, Intel Xeon).", "a perfect crystal, relaxed in PBEsol in VASP, 2 runs (1 to 9 atoms): 65 to 1,198 s each on 32 vCPUs (Intel Xeon).", "a perfect crystal, relaxed in RPBE in VASP, 2 runs (1 to 9 atoms): 53 to 1,016 s each on 32 vCPUs (AMD EPYC, Intel Xeon).", "a perfect crystal, relaxed in r²SCAN+rVV10 in VASP, 2 runs (1 to 9 atoms): 73 to 1,318 s each on 32 vCPUs (AMD EPYC).", "a reference gas, relaxed in r²SCAN in VASP, with its vibrations, 4 runs (2 to 3 atoms): 197 to 384 s each on 16 vCPUs (AMD EPYC).", "a reference gas, relaxed in PBEsol in VASP, with its vibrations, 4 runs (2 to 3 atoms): 131 to 232 s each on 16 vCPUs (AMD EPYC).", "a reference gas, relaxed in RPBE in VASP, with its vibrations, 4 runs (2 to 3 atoms): 90 to 222 s each on 16 vCPUs (AMD EPYC, Intel Xeon).", "a reference gas, relaxed in r²SCAN+rVV10 in VASP, with its vibrations, 4 runs (2 to 3 atoms): 550 to 1,448 s each on 16 vCPUs (AMD EPYC, Intel Xeon).", "single points in r²SCAN and r²SCAN+rVV10 in VASP, with Bader charges by critic2, and r²SCAN's levels on the fine mesh, 6 runs (108 to 109 atoms): 2,813 to 11,251 s each on 32 vCPUs (AMD EPYC, Intel Xeon).", "a PBEsol single point in VASP, on the coarse mesh, 6 runs (108 to 109 atoms): 590 to 1,016 s each on 16 vCPUs (AMD EPYC, Intel Xeon).", "a RPBE single point in VASP, on the coarse mesh, 6 runs (108 to 109 atoms): 785 to 1,218 s each on 16 vCPUs (AMD EPYC).", "a search for forms and paths with the learned potential PET-OMat-S 1.0, which only proposes structures (109 atoms): 1,846 s on 8 vCPUs (AMD EPYC).", "a search for forms and paths with the learned potential PET-MAD-S 1.6, which only proposes structures (109 atoms): 1,028 s on 8 vCPUs (Intel Xeon).", "the choice of the next runs, with any further paths from the learned potential PET-OMat-S 1.0, 8 runs: 2 to 4 s each on 4 vCPUs (AMD EPYC).", "a r²SCAN single point in VASP, to screen a proposed structure, 53 runs (109 atoms): 400 to 1,173 s each on 16 vCPUs (AMD EPYC, Intel Xeon).", "a r²SCAN relaxation in VASP, with the guest's force constants, 3 runs (109 atoms): 2,116 to 2,721 s each on 32 vCPUs (AMD EPYC).", "a r²SCAN search for a saddle in VASP, with the guest's force constants and a descent to its ends, 3 runs (109 atoms): 3,488 to 7,633 s each on 32 vCPUs (AMD EPYC).", "PBEsol single points in VASP, with and without spin, 2 runs (109 atoms): 1,606 to 1,846 s each on 16 vCPUs (AMD EPYC, Intel Xeon)."]}